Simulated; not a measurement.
{"formula": "LaMgInGe2", "space_group": "P3m1", "property": "Bader charges", "method": {"name": "r²SCAN, with Bader's analysis of the density", "program": "our DFT code", "known_error": "In our tests on over 100 crystals, our DFT code's and VASP's mean charges of an element differed by 0.01 e in the median, and by about 0.3 e at most, in perchlorates, where our DFT code's match a calculation with all the electrons."}, "notes": ["Sites are numbered by element in the order of the structure's list, and are given only where an element's atoms differ by 0.05 e or more.", "A Bader charge is not an oxidation state: in a salt it's usually smaller, and in an alloy it also counts how the atoms share the space.", "Our own script averages the atoms' charges, and gives any maximum of the density on a bond between two like atoms of a non-metal or metalloid to those atoms."], "caution": "The crystal's structure or ground state is in some doubt; see the notes after the results.", "structure": {"cell": {"a": 4.474, "c": 7.275}, "sites": [["La", "1a", 0, 0, 0], ["Mg", "1b", "1/3", "2/3", 0.356], ["In", "1c", "2/3", "1/3", 0.6221], ["Ge", "1b", "1/3", "2/3", 0.7571], ["Ge", "1c", "2/3", "1/3", 0.2433]], "relaxed_in": "r²SCAN", "starting_structure": "a guess, made by putting other elements into another crystal's structure, and relaxing or resizing it with learned potentials"}, "values": {"mean_charges_e": {"La": 1.54, "Mg": 1.54, "In": 0.19, "Ge": -1.63}, "charges_of_unlike_sites_e": {"Ge1": -1.25, "Ge2": -2.01}, "mean_basin_volumes_Å3": {"La": 23.7, "Mg": 7.3, "In": 26.5, "Ge": 34.3}}, "ground_state": {"method": "r²SCAN", "program": "our DFT code", "energy_above_hull_meV_per_atom": 0, "magnetic_order": "none"}, "notes_on_the_results": {"notes": ["The remaining notes are on the crystal's structure and ground state.", "In r²SCAN, a gap as narrow as this crystal's is often half the real one, or less."]}, "run_times": {"this_property": ["Our DFT code, r²SCAN single point with Bader charges (5 atoms, 847 k-points): 17 s on 4 vCPUs (AMD EPYC)."]}}